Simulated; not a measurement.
{"formula": "CuCm2O4", "space_group": "I4/mmm", "property": "Bader charges", "method": {"name": "r²SCAN+U (U = 3 eV on Cu), with Bader's analysis of the density", "program": "our DFT code", "known_error": "In our tests on over 100 crystals, our DFT code's and VASP's mean charges of an element differed by 0.01 e in the median, and by about 0.3 e at most, in perchlorates, where our DFT code's match a calculation with all the electrons."}, "notes": ["Sites are numbered by element in the order of the structure's list, and are given only where an element's atoms differ by 0.05 e or more.", "A Bader charge is not an oxidation state: in a salt it's usually smaller, and in an alloy it also counts how the atoms share the space.", "Our own script averages the atoms' charges, and gives any maximum of the density on a bond between two like atoms of a non-metal or metalloid to those atoms.", "Electrons between the atoms, as in an electride, count as an atom's unless the density has a maximum there.", "The values leave out spin–orbit coupling.", "The remaining notes are on the crystal's structure and ground state.", "Nearly all the compounds of Cm from which the hull is built are copies of like elements' compounds, so a missing competing phase is likelier than usual.", "r²SCAN+U can choose the wrong magnetic order, or give one to a crystal that really has none."], "caution": "The crystal's structure or ground state is in some doubt; see the notes after the results.", "structure": {"cell": {"a": 3.929, "c": 12.118}, "sites": [["Cu", "2a", 0, 0, 0], ["Cm", "4e", 0, 0, 0.3516], ["O", "4c", 0, 0.5, 0], ["O", "4d", 0, 0.5, 0.25]], "relaxed_in": "r²SCAN+U (U = 3 eV on Cu)", "starting_structure": "a guess, made by putting other elements into another crystal's structure, with its cell estimated from like compounds, by learned potentials and a fit to DFT's volumes"}, "values": {"mean_charges_e": {"Cu": 1.01, "Cm": 2.1, "O": -1.3}, "charges_of_unlike_sites_e": {"O1": -1.27, "O2": -1.34}, "mean_basin_volumes_Å3": {"Cu": 11.7, "Cm": 16.5, "O": 12.2}}, "ground_state": {"method": "r²SCAN+U", "program": "our DFT code", "energy_above_hull_meV_per_atom": 0, "magnetic_order": "antiferromagnetic"}, "notes_on_the_results": {"notes": ["The remaining notes are on the crystal's structure and ground state.", "The crystal comes out as a metal with its U, which suits insulators: a U favours moments, and an order of charges or orbitals that would open a gap can be missed.", "Spin–orbit coupling takes the ground state's density of states at the Fermi level from 0.14 to 0.27 per eV per atom."]}, "run_times": {"this_property": ["Our DFT code, r²SCAN+U single point with Bader charges (14 atoms, 512 k-points, spin-polarised): 2.2 min on 16 vCPUs (AMD EPYC)."]}}